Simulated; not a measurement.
{"material": "Pm-3m SrTiO₃(110) on P-4m2 InGaSb₂(100) [zincblende (110)]", "family": "junctions of semiconductors and insulators", "design": {"substrate": "InGaSb2", "film": "SrTiO3", "fit": 1}, "method": "One abrupt interface between two stoichiometric slabs in vacuum, at 0 K, with the film strained to the substrate. Indices are on the axes of each space group's standard setting. Each crystal was relaxed beforehand in r²SCAN+rVV10 in VASP. The learned potential PET-MAD ranked its faces and endings, and with D3 chose the arrangement, and but for magnetic metals and some other magnets set the film's thinning and inner displacements and each slab's far face, which DFT holds as they are. r²SCAN+rVV10 in our DFT code (PAW, 480 eV, dipole correction) relaxed up to 6 Å on each side of the interface, and the same atoms of each slab alone, for up to three pairs of endings. The values are those of the pair with the highest work of separation less the cost of its two cuts, which is the potential's less what the bare slabs gain in DFT. Band edges are those of the unstrained bulk crystals in HSE06, plus any spin–orbit shift from r²SCAN in VASP, lined up by the atoms' potentials in each slab's middle, and followed to the interface along any field there.", "check_against_measurements": {"summary": "The valence offsets were compared with published measurements on 103 pairs, whatever face was measured, and the conduction offsets on 40, many of them derived from measured gaps. They were 0.91 and 0.93 eV off (root mean square). Half of the valence offsets were within 0.38 eV, but 19 missed by over 1 eV, and the worst by 3.9 eV. Sorted afterwards, those with a face that is said to be made neutral by a partly filled plane, or with a warning of a field, did no better than predicting no change, and those with a gap of over 6 eV were about 1.2 eV off. The work and the dipole are unchecked. About a fifth of the library was added after this comparison: most of its magnets, ordered alloys and semimetals, every crystal of over 24 atoms, and those with Pr, Nd or a noble gas.", "properties": {"valence offset": {"bar": "missed, with a mean error in a change of 0.92 eV, against a bar of 0.35 and 1.76 for predicting no change", "least_change_taken_as_resolved": "0.95 eV"}, "conduction offset": {"bar": "missed, with a mean error in a change of 0.70 eV, against a bar of 0.35 and 1.42 for predicting no change", "least_change_taken_as_resolved": "0.95 eV"}}}, "warnings": ["Under this face, InGaSb₂'s ordered cell has planes with unlike shares of In and Ga, where a random alloy's are alike. So its bare levels and the values belong to this ordering and ending, and needn't be the alloy's.", "InGaSb₂ is a small ordered cell, which stands for a crystal whose mixed atoms are usually disordered. Its gap and band edges may differ from a random one's by a few tenths of an eV.", "Nothing tests how far the two crystals would react in time, or whether this interface could be grown. Other faces, endings or oxygen contents can give very different values."], "caution": "Some of these results are doubtful; see the notes after them.", "substrate": {"formula": "InGaSb2", "space_group": "P-4m2", "lattice_lengths_A": [4.445, 4.445, 6.388], "face": "(100)", "cells_in_the_ending": 1, "outer_planes_before_relaxing": "GaSb, InSb at 2.2 Å", "on_the_relaxed_bare_face": "each element's outermost atom lies at a depth of 0.0 Å for Sb, 0.9 Å for Ga and 2.4 Å for In", "hse06_gap_eV": 0.11, "r2scan_rvv10_gap_without_spin_orbit_coupling_eV": 0.06, "spin_orbit_coupling_included": true, "bare_ionisation_energy_eV": 4.59, "bare_electron_affinity_eV": 4.47}, "film": {"formula": "SrTiO3", "space_group": "Pm-3m", "lattice_lengths_A": [3.902, 3.902, 3.902], "face": "(110)", "cells_in_the_ending": 1, "outer_planes_before_relaxing": "O, SrTiO at 1.4 Å, O₂ at 2.8 Å (the cut goes through a plane of O₂, and leaves it partly filled, with O)", "on_the_relaxed_bare_face": "each element's outermost atom lies at a depth of 0.0 Å for O, 1.0 Å for Ti and 1.1 Å for Sr", "note": "The lattice lengths are the unstrained crystal's, and the bare levels the strained film's.", "hse06_gap_eV": 3.34, "r2scan_rvv10_gap_without_spin_orbit_coupling_eV": 2.27, "spin_orbit_coupling_included": true, "bare_ionisation_energy_eV": 7.2, "bare_electron_affinity_eV": 3.87}, "fit": "4 cells of SrTiO₃(110) on 3 of InGaSb₂(100), with [001] along [011], in 85.2 Å² and 200 atoms; the film is strained by +0.3% and −1.4% in the plane and +0.5% along its normal", "values": {"valence_offset_eV": -3.04, "conduction_offset_eV": 0.18, "work_of_separation_J_per_m2": 0.55, "shortest_distance_across_A": 1.9, "interface_dipole_eV": -0.43, "alignment": "straddling (type I), with the lower conduction edge in InGaSb₂ and the higher valence edge in InGaSb₂"}, "standard_errors": {}, "definitions": {"valence_offset_eV": "The film's valence edge less the substrate's.", "conduction_offset_eV": "The film's conduction edge less the substrate's.", "work_of_separation_J_per_m2": "The energy to part the interface into two relaxed slabs, with the film still strained.", "shortest_distance_across_A": "The shortest distance between an atom of the substrate and one of the film.", "interface_dipole_eV": "How far joining raises the film's levels against the substrate's, from where a common vacuum level puts them."}, "search": ["the learned potential PET-MAD, with D3's dispersion, relaxed 32 placings of 2 pairs of endings, and has a work of separation of 0.69 J/m² for this one", "InGaSb₂ ends, before relaxing and in one cell of its face, in GaSb, InSb at 2.2 Å", "SrTiO₃ ends, before relaxing and in one cell of its face, in O, SrTiO at 1.4 Å, O₂ at 2.8 Å (the cut goes through a plane of O₂, and leaves it partly filled, with O)", "InGaSb₂'s indices are on its ordered cell's axes, and its (100) is the (110) face of its parent zincblende"], "other_endings": ["in the same DFT with InGaSb₂ ending in InSb, GaSb at 2.2 Å, which ranks 0.19 J/m² behind: valence offset −2.61 eV, conduction offset +0.62 eV, dipole +0.16 eV and work of separation 0.36 J/m², with a bare ionisation energy of 4.44 eV for InGaSb₂ and O–Sb nearest across (its joined cell's furthest atom, of O, moved 0.71 Å; less sure, for a field in a slab and next to no gap in the joined cell)"], "bonding": "shortest distance across 1.90 Å (O–Ga, the film's atom first); contacts within 1.17 times their covalent radii and 0.7 Å of both atoms' shortest: O–Ga 2.3 per nm² at 1.90–1.91 Å, O–Sb 1.2 per nm² at 2.04 Å, Ti–Sb 1.2 per nm² at 3.02 Å, Sr–Ga 1.2 per nm² at 3.20 Å, Sr–Sb 3.5 per nm² at 3.24–3.82 Å", "structure": {"cell_A": [[4.445, 6.388, 0.0], [-8.889, 6.388, 0.0], [0.0, 0.0, 56.0]], "symbols": "In Sb Ga Sb In Sb Ga Sb In Sb Ga Sb In Sb Ga Sb In Sb Ga Sb In Sb Ga Sb In Sb Ga Sb In Sb Ga Sb In Sb Ga Sb In Sb Ga Sb In Sb Ga Sb In Sb Ga Sb In Sb Ga Sb In Sb Ga Sb In Sb Ga Sb O Sr Ti O O O Sr Ti O O O Sr Ti O O O Sr Ti O O O Sr Ti O O O Sr Ti O O O Sr Ti O O O Sr Ti O O O Sr Ti O O O Sr Ti O O O Sr Ti O O O Sr Ti O O O Sr Ti O O O Sr Ti O O O Sr Ti O O O Sr Ti O O O Sr Ti O O O Sr Ti O O O Sr Ti O O O Sr Ti O O O Sr Ti O O O Sr Ti O O O Sr Ti O O O Sr Ti O O O Sr Ti O O O Sr Ti O O O Sr Ti O O O Sr Ti O O", "substrate_atoms": 60, "positions_from_the_learned_potential_A": [[-4.45, 5.94, 8.34], [-2.23, 10.85, 7.59], [-2.22, 9.63, 9.97], [-4.44, 8.14, 10.03], [-4.44, 6.39, 12.25], [-2.22, 11.07, 12.25], [-2.22, 9.58, 14.47], [-4.44, 8.1, 14.47], [-4.44, 6.39, 16.69], [-2.22, 11.07, 16.69], [-2.22, 9.58, 18.92], [-4.44, 8.1, 18.92], [-4.44, 6.39, 21.14], [-2.22, 11.07, 21.14], [-2.26, 9.57, 23.37], [-4.47, 8.06, 23.37], [-4.53, 6.13, 25.4], [-2.37, 10.95, 25.68], [-2.2, 9.18, 27.69], [-4.58, 7.84, 27.59], [-4.45, 12.33, 8.34], [2.22, 4.46, 7.59], [2.23, 3.25, 9.97], [0.0, 1.75, 10.03], [0.0, 0.0, 12.25], [2.22, 4.68, 12.25], [2.22, 3.19, 14.47], [0.0, 1.71, 14.47], [0.0, 0.0, 16.69], [2.22, 4.68, 16.69], [2.22, 3.19, 18.92], [0.0, 1.71, 18.92], [0.0, 0.0, 21.14], [2.22, 4.68, 21.14], [-6.65, 9.58, 23.31], [0.03, 1.7, 23.41], [0.08, 0.19, 25.79], [2.31, 4.85, 25.41], [-6.69, 9.38, 27.15], [0.04, 1.97, 28.08], [-0.01, 5.94, 8.34], [-2.23, 4.46, 7.59], [-2.22, 3.25, 9.97], [0.0, 8.14, 10.03], [-0.0, 6.39, 12.25], [-2.22, 4.68, 12.25], [-2.22, 3.19, 14.47], [-0.0, 8.1, 14.47], [-0.0, 6.39, 16.69], [-2.22, 4.68, 16.69], [-2.22, 3.19, 18.92], [-0.0, 8.1, 18.92], [-0.0, 6.39, 21.14], [-2.22, 4.68, 21.14], [-2.2, 3.16, 23.33], [-0.01, 8.11, 23.38], [-0.01, 6.42, 25.61], [-2.19, 4.68, 25.51], [-2.34, 3.31, 27.75], [0.09, 7.89, 27.98], [2.22, 6.02, 48.41], [-2.41, 6.95, 47.32], [1.07, 6.83, 47.38], [-0.38, 5.48, 47.51], [-0.38, 7.89, 46.07], [1.83, 6.28, 45.83], [-0.24, 5.37, 44.54], [-1.32, 8.55, 44.59], [-2.49, 6.99, 44.58], [1.97, 6.18, 43.19], [-0.26, 7.78, 43.19], [-2.48, 6.98, 41.81], [0.86, 6.98, 41.81], [-0.26, 5.39, 41.81], [-0.26, 7.78, 40.42], [1.97, 6.18, 40.42], [-0.26, 5.39, 39.04], [-1.37, 8.58, 39.04], [-2.48, 6.98, 39.04], [1.97, 6.18, 37.65], [-0.26, 7.78, 37.65], [-2.48, 6.98, 36.26], [0.86, 6.98, 36.26], [-0.26, 5.39, 36.26], [-0.18, 7.76, 34.75], [2.02, 6.14, 34.96], [-0.26, 5.39, 33.5], [-1.32, 8.53, 33.44], [-2.48, 6.97, 33.48], [1.8, 6.26, 32.32], [-0.46, 7.9, 31.88], [-2.41, 6.92, 30.53], [1.06, 6.83, 30.64], [-0.26, 5.36, 30.7], [2.26, 5.98, 29.71], [-2.23, 9.21, 48.41], [2.03, 3.76, 47.32], [-3.38, 10.02, 47.38], [-4.83, 8.68, 47.51], [-4.83, 11.08, 46.07], [-2.62, 9.48, 45.83], [-4.68, 8.56, 44.54], [3.13, 5.35, 44.59], [1.96, 3.8, 44.58], [-2.48, 9.38, 43.19], [-4.7, 10.98, 43.19], [1.97, 3.79, 41.81], [-3.59, 10.18, 41.81], [-4.7, 8.58, 41.81], [-4.7, 10.98, 40.42], [-2.48, 9.38, 40.42], [-4.7, 8.58, 39.04], [3.08, 5.39, 39.04], [1.97, 3.79, 39.04], [-2.48, 9.38, 37.65], [-4.7, 10.98, 37.65], [1.97, 3.79, 36.26], [-3.59, 10.18, 36.26], [-4.7, 8.58, 36.26], [-4.65, 10.94, 34.8], [-2.43, 9.35, 34.9], [-4.71, 8.59, 33.57], [3.05, 5.39, 33.54], [1.97, 3.79, 33.5], [-2.66, 9.46, 32.24], [-4.83, 11.12, 31.97], [1.94, 3.81, 30.85], [-3.55, 10.13, 30.86], [-4.86, 8.82, 30.63], [-2.39, 9.52, 29.53], [-0.0, 2.82, 48.41], [-4.64, 3.76, 47.32], [-1.15, 3.63, 47.38], [-2.61, 2.29, 47.51], [-2.6, 4.69, 46.07], [-0.39, 3.09, 45.83], [-2.46, 2.17, 44.54], [-3.54, 5.35, 44.59], [-4.71, 3.8, 44.58], [-0.26, 2.99, 43.19], [-2.48, 4.59, 43.19], [-4.7, 3.79, 41.81], [-1.37, 3.79, 41.81], [-2.48, 2.19, 41.81], [-2.48, 4.59, 40.42], [-0.26, 2.99, 40.42], [-2.48, 2.19, 39.04], [-3.59, 5.39, 39.04], [-4.7, 3.79, 39.04], [-0.26, 2.99, 37.65], [-2.48, 4.59, 37.65], [-4.7, 3.79, 36.26], [-1.37, 3.79, 36.26], [-2.48, 2.19, 36.26], [-2.52, 4.59, 34.86], [-0.29, 3.03, 34.81], [-2.48, 2.17, 33.49], [-3.59, 5.39, 33.55], [-4.73, 3.83, 33.38], [-0.19, 2.96, 31.98], [-2.46, 4.59, 32.09], [-4.66, 3.77, 30.65], [-1.46, 3.84, 30.79], [-2.44, 2.14, 30.81], [-2.47, 4.4, 29.31], [-4.45, 6.02, 48.41], [-0.19, 0.56, 47.32], [-5.6, 6.83, 47.38], [-7.05, 5.48, 47.51], [-7.05, 7.89, 46.07], [-4.84, 6.28, 45.83], [-6.9, 5.37, 44.54], [0.9, 2.16, 44.59], [-0.27, 0.61, 44.58], [-4.7, 6.18, 43.19], [-6.92, 7.78, 43.19], [-0.26, 0.6, 41.81], [-5.81, 6.98, 41.81], [-6.92, 5.39, 41.81], [-6.92, 7.78, 40.42], [-4.7, 6.18, 40.42], [-6.92, 5.39, 39.04], [0.86, 2.19, 39.04], [-0.26, 0.6, 39.04], [-4.7, 6.18, 37.65], [-6.92, 7.78, 37.65], [-0.26, 0.6, 36.26], [-5.81, 6.98, 36.26], [-6.92, 5.39, 36.26], [-6.93, 7.79, 34.85], [-4.74, 6.2, 34.8], [-6.94, 5.37, 33.57], [0.85, 2.2, 33.5], [-0.26, 0.61, 33.51], [-4.59, 6.23, 31.94], [-6.89, 7.84, 32.05], [-0.27, 0.57, 30.95], [-5.76, 6.94, 30.79], [-6.99, 5.52, 30.73], [-4.81, 6.62, 29.18]], "relaxed_positions_A": [[-4.45, 5.94, 8.34], [-2.23, 10.85, 7.59], [-2.22, 9.63, 9.97], [-4.44, 8.14, 10.03], [-4.44, 6.39, 12.25], [-2.22, 11.07, 12.25], [-2.22, 9.58, 14.47], [-4.44, 8.1, 14.47], [-4.44, 6.39, 16.69], [-2.22, 11.07, 16.69], [-2.22, 9.58, 18.92], [-4.44, 8.1, 18.92], [-4.44, 6.39, 21.14], [-2.22, 11.07, 21.14], [-2.28, 9.58, 23.38], [-4.48, 8.05, 23.38], [-4.52, 6.1, 25.41], [-2.38, 10.97, 25.69], [-2.22, 9.11, 27.66], [-4.63, 7.92, 27.51], [-4.45, 12.33, 8.34], [2.22, 4.46, 7.59], [2.23, 3.25, 9.97], [0.0, 1.75, 10.03], [0.0, 0.0, 12.25], [2.22, 4.68, 12.25], [2.22, 3.19, 14.47], [0.0, 1.71, 14.47], [0.0, 0.0, 16.69], [2.22, 4.68, 16.69], [2.22, 3.19, 18.92], [0.0, 1.71, 18.92], [0.0, 0.0, 21.14], [2.22, 4.68, 21.14], [-6.65, 9.57, 23.31], [0.05, 1.68, 23.41], [0.03, 0.2, 25.82], [2.34, 4.79, 25.42], [-6.55, 9.87, 27.68], [0.11, 2.04, 28.02], [-0.01, 5.94, 8.34], [-2.23, 4.46, 7.59], [-2.22, 3.25, 9.97], [0.0, 8.14, 10.03], [0.0, 6.39, 12.25], [-2.22, 4.68, 12.25], [-2.22, 3.19, 14.47], [0.0, 8.1, 14.47], [0.0, 6.39, 16.69], [-2.22, 4.68, 16.69], [-2.22, 3.19, 18.92], [0.0, 8.1, 18.92], [0.0, 6.39, 21.14], [-2.22, 4.68, 21.14], [-2.19, 3.14, 23.33], [-0.02, 8.12, 23.38], [0.06, 6.38, 25.58], [-2.17, 4.67, 25.49], [-2.28, 3.3, 27.75], [0.12, 7.9, 27.93], [2.23, 6.02, 48.38], [-2.41, 6.95, 47.29], [1.08, 6.83, 47.34], [-0.38, 5.49, 47.47], [-0.37, 7.89, 46.04], [1.84, 6.29, 45.79], [-0.23, 5.37, 44.51], [-1.31, 8.55, 44.56], [-2.48, 7.0, 44.55], [1.97, 6.19, 43.16], [-0.25, 7.79, 43.16], [-2.47, 6.99, 41.77], [0.86, 6.99, 41.77], [-0.25, 5.39, 41.77], [-0.25, 7.79, 40.39], [1.97, 6.19, 40.39], [-0.25, 5.39, 39.0], [-1.36, 8.58, 39.0], [-2.47, 6.99, 39.0], [1.97, 6.19, 37.62], [-0.25, 7.79, 37.62], [-2.47, 6.99, 36.23], [0.86, 6.99, 36.23], [-0.25, 5.39, 36.23], [-0.2, 7.74, 34.73], [2.03, 6.15, 34.94], [-0.26, 5.39, 33.46], [-1.33, 8.53, 33.41], [-2.52, 7.01, 33.43], [1.79, 6.26, 32.3], [-0.49, 7.89, 31.86], [-2.45, 6.89, 30.45], [1.04, 6.84, 30.61], [-0.25, 5.34, 30.65], [2.26, 6.02, 29.7], [-2.22, 9.22, 48.38], [2.04, 3.76, 47.29], [-3.37, 10.02, 47.34], [-4.82, 8.68, 47.47], [-4.82, 11.09, 46.04], [-2.61, 9.48, 45.79], [-4.67, 8.57, 44.51], [3.13, 5.36, 44.56], [1.96, 3.8, 44.55], [-2.47, 9.38, 43.16], [-4.69, 10.98, 43.16], [1.97, 3.79, 41.77], [-3.58, 10.18, 41.77], [-4.69, 8.58, 41.77], [-4.69, 10.98, 40.39], [-2.47, 9.38, 40.39], [-4.69, 8.58, 39.0], [3.09, 5.39, 39.0], [1.97, 3.79, 39.0], [-2.47, 9.38, 37.62], [-4.69, 10.98, 37.62], [1.97, 3.79, 36.23], [-3.58, 10.18, 36.23], [-4.69, 8.58, 36.23], [-4.65, 10.95, 34.78], [-2.42, 9.36, 34.89], [-4.7, 8.59, 33.51], [3.06, 5.4, 33.5], [1.99, 3.79, 33.48], [-2.6, 9.56, 32.23], [-4.81, 11.15, 31.95], [1.96, 3.83, 30.84], [-3.53, 10.13, 30.83], [-4.8, 8.77, 30.77], [-2.38, 9.45, 29.52], [0.0, 2.83, 48.38], [-4.63, 3.76, 47.29], [-1.15, 3.64, 47.34], [-2.6, 2.29, 47.47], [-2.6, 4.7, 46.04], [-0.38, 3.09, 45.79], [-2.45, 2.18, 44.51], [-3.53, 5.36, 44.56], [-4.7, 3.8, 44.55], [-0.25, 2.99, 43.16], [-2.47, 4.59, 43.16], [-4.69, 3.79, 41.77], [-1.36, 3.79, 41.77], [-2.47, 2.2, 41.77], [-2.47, 4.59, 40.39], [-0.25, 2.99, 40.39], [-2.47, 2.2, 39.0], [-3.58, 5.39, 39.0], [-4.69, 3.79, 39.0], [-0.25, 2.99, 37.62], [-2.47, 4.59, 37.62], [-4.69, 3.79, 36.23], [-1.36, 3.79, 36.23], [-2.47, 2.2, 36.23], [-2.5, 4.62, 34.84], [-0.28, 3.04, 34.78], [-2.48, 2.18, 33.46], [-3.59, 5.38, 33.51], [-4.68, 3.8, 33.39], [-0.19, 2.96, 31.97], [-2.43, 4.61, 32.07], [-4.66, 3.75, 30.63], [-1.46, 3.84, 30.75], [-2.47, 2.17, 30.81], [-2.5, 4.42, 29.29], [-4.44, 6.02, 48.38], [-0.18, 0.57, 47.29], [-5.59, 6.83, 47.34], [-7.04, 5.49, 47.47], [-7.04, 7.89, 46.04], [-4.83, 6.29, 45.79], [-6.9, 5.37, 44.51], [0.91, 2.16, 44.56], [-0.26, 0.61, 44.55], [-4.69, 6.19, 43.16], [-6.91, 7.79, 43.16], [-0.25, 0.6, 41.77], [-5.8, 6.99, 41.77], [-6.91, 5.39, 41.77], [-6.91, 7.79, 40.39], [-4.69, 6.19, 40.39], [-6.91, 5.39, 39.0], [0.86, 2.2, 39.0], [-0.25, 0.6, 39.0], [-4.69, 6.19, 37.62], [-6.91, 7.79, 37.62], [-0.25, 0.6, 36.23], [-5.8, 6.99, 36.23], [-6.91, 5.39, 36.23], [-6.93, 7.8, 34.83], [-4.74, 6.2, 34.77], [-6.93, 5.39, 33.53], [0.86, 2.2, 33.47], [-0.26, 0.63, 33.49], [-4.63, 6.14, 31.89], [-6.9, 7.81, 32.03], [-0.27, 0.59, 30.89], [-5.76, 6.93, 30.75], [-7.02, 5.53, 30.62], [-4.79, 6.73, 29.15]], "largest_force_eV_per_A": 0.055}, "notes_on_the_results": {"warnings": ["r²SCAN inverts InGaSb₂'s bands, at least with spin–orbit coupling, so its shifts are those of its p and s levels at Γ, which were told apart once beforehand. Its edges are less sure for that.", "The slab of SrTiO₃ carries a field, by which its levels are put 0.21 eV lower at the interface than in its middle. The values are less sure for that.", "SrTiO₃'s bare levels, and so the dipole, are those of its partly filled plane, and may be far from a real surface's. So may the line-up, where the crystals hardly bond.", "The joined cell has next to no gap in r²SCAN, so the offsets depend on how the states there are filled.", "The joined cell has rearranged, moving an atom of O in SrTiO₃ by 2.7 Å, and another search could end elsewhere."]}, "run_times": ["structure search with the learned potential PET-MAD and D3 (200 atoms): 360 s on 16 vCPUs (AMD EPYC).", "r²SCAN+rVV10 potentials and edges of a bulk crystal in our DFT code, 2 runs (4 to 5 atoms): 4 s each on 16 vCPUs (AMD EPYC).", "HSE06 band edges of a bulk crystal in our DFT code, 2 runs (4 to 5 atoms): 5 to 6 s each on 16 vCPUs (AMD EPYC, Intel Xeon).", "r²SCAN+rVV10 relaxation of a slab in our DFT code, 5 runs (60 to 200 atoms): 52 to 1,906 s each on 16 vCPUs (AMD EPYC, Intel Xeon).", "r²SCAN+rVV10 single point of a slab in our DFT code, 5 runs (60 to 200 atoms): 54 to 732 s each on 16 vCPUs (AMD EPYC, Intel Xeon)."]}